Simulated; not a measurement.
{"formula": "Ge2Ta2O8(SO4)", "space_group": "Cc", "property": "band gap", "method": {"name": "HSE06, without phonons or spin–orbit coupling, but for the values that name the coupling", "program": "dft"}, "notes": ["HSE06's band edges were sought on its k-mesh, at points where the ground state's bands lie at or near their edges, and where its own levels pointed to a narrower gap. So a place that symmetry doesn't fix is usually taken from those bands, and is only rough.", "The change that spin–orbit coupling makes to the gap is from HSE06 made self-consistent with it.", "HSE06's band edges weren't searched for again with the coupling, so its gap with that may really be narrower.", "Coordinates of k are in the reciprocal axes of the conventional cell."], "caution": "The crystal's structure or ground state is in some doubt; see the notes after the results.", "values": {"band_gap_eV": 5.9, "gap_type": "indirect", "valence_top_at": "Γ", "conduction_bottom_at": "near k = (0, 0.34, 0)", "least_direct_gap_eV": 5.94, "least_direct_gap_at": "near k = (0, 0.22, 0)", "band_gap_with_spin_orbit_eV": 5.8, "least_direct_gap_with_spin_orbit_eV": 5.84}, "structure": {"cell": {"a": 15.599, "b": 8.957, "c": 9.35, "beta": 126.04}, "sites": [["Ge", "4a", 0, 0.0316, 0], ["Ge", "4a", 0.1438, 0.3919, 0.517], ["Ta", "4a", 0.1202, 0.2514, 0.841], ["Ta", "4a", 0.3889, 0.2609, 0.6722], ["S", "4a", 0.3609, 0.1065, 0.0084], ["O", "4a", 0.0221, 0.3272, 0.3392], ["O", "4a", 0.0769, 0.0875, 0.6758], ["O", "4a", 0.0759, 0.14, 0.963], ["O", "4a", 0.1537, 0.3694, 0.7096], ["O", "4a", 0.1509, 0.4189, 0.9887], ["O", "4a", 0.2383, 0.2861, 0.5216], ["O", "4a", 0.2721, 0.1789, 1.0027], ["O", "4a", 0.3541, 0.0544, 0.5296], ["O", "4a", 0.3494, 0.1347, 0.8448], ["O", "4a", 0.4093, 0.428, 0.8103], ["O", "4a", 0.4223, 0.3532, 0.5327], ["O", "4a", 0.4591, 0.1689, 0.1651]], "relaxed_in": "r²SCAN", "starting_structure": "a guess, made by putting other elements into another crystal's structure, and relaxing or resizing it with learned potentials"}, "ground_state": {"method": "r²SCAN", "program": "dft", "energy_above_hull_meV_per_atom": 5, "band_gap_eV": 4.69, "band_gap_with_spin_orbit_eV": 4.58, "magnetic_order": "none"}, "notes_on_the_results": {"notes": ["At their nearest, the two edges' k-points lie 0.24 Å⁻¹ apart.", "The remaining notes are on the crystal's structure and ground state.", "The ground state's band edges weren't searched for again with spin–orbit coupling, so its gap with that may be too wide."], "on_the_method": {"known_error": "In our tests on 35 oxides of early transition metals to which it gave over 4 eV, HSE06's gap was always wider than the measured one, mostly an edge of absorption, by 1.0 eV on average."}}, "run_times": {"this_property": ["HSE06 single point with band energies, 2 runs (34 atoms): 35 s (2×2×2 k-mesh, bands at 3 k-points) and 74 s (16 k-points, bands at 7 k-points) on 16 vCPUs (AMD EPYC).", "HSE06+SOC single point with band energies (34 atoms, 2×2×2 k-mesh, bands at 3 k-points): 2.4 min on 32 vCPUs (AMD EPYC).", "Together these used 1.7 vCPU-hours."]}}